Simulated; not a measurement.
{"property": "segregation of a dopant, solute or vacancy to a planar fault", "host": "InP", "host_structure": "zinc-blende", "fault": "intrinsic stacking fault on (1 1 1)", "guest": "C on a site of P, at a charge of −1", "series": ["Guests on sites of P at the intrinsic stacking fault on (1 1 1) in zinc-blende InP"], "definition": "A segregation energy is that of the cell with the guest at a site, less that with it at the reference, 13.3 Å from the fault's middle. A negative one means that the fault binds the guest. The cell has a uniform background of opposite charge, and no free carriers. The record is for this charge alone, which needn't be the stable one. The fault is polar: in r²SCAN an electron's potential energy steps by +0.033 eV across it, as the height rises towards the cation face. So a negative guest lies 0.033 eV higher anywhere above the fault, until free carriers screen the step. Its energies are shifted to count from the crystal on the other side, with the repeated cell's own field taken out. Every method takes r²SCAN's step, so they agree more than they otherwise would. ", "method": "r²SCAN in VASP 6.6.1, with plane waves and PAW, in a fixed periodic cell of 192 sites, in which the faults lie 27 Å apart and the guest 14.6 Å from its images. The learned potential PET-MAD, which knows no charge, relaxed 20 starts, with the guest or its neighbours pushed off each site. r²SCAN relaxed every atom, from each ideal site, shaken and without symmetry. It took the PAW files P, In and C, and our own optimiser moved the atoms. Any Bader charges are critic2's, on VASP's grid, and any moments are within the PAW spheres. The plane waves had a cutoff of 500 eV, with Gaussian smearing of 0.01 eV, and energies are taken to zero width. The k-mesh was 2×2×1, shifted off Γ. Each final structure was run with and without spin, unless it had closed shells and a gap of over 0.4 eV, and the lower state kept. HSE06 and PBEsol repeated the main sites as single points on r²SCAN's structures, at 500 and 500 eV. The structures were scaled by 0.998 for PBEsol, which brings the pure host to that functional's own volume. HSE06 began from r²SCAN's spin, at the one k-point (¼, ¼, ¼) and with a coarser grid for the orbitals, and its energies add r²SCAN's change from those to its own mesh and grid. There is no spin–orbit coupling, and no vibration or temperature. Neighbours are listed out to 3.14 Å, or to 1.22 times the nearest one's distance if that is more. The clean fault's and the perfect crystal's values are from smaller cells, with their own meshes and cutoffs. VASP's warning BRMIX is harmless where it comes from starting a charged cell with neutral atoms' densities.", "known_errors": "No segregation energy has been checked against a measurement. Wider or longer cells moved ten guests' energies by 0.003 eV (3%) on average, and at most by 0.019. A search with about three times the starts, and harder shakes, changed one of 32 cases drawn at random by over 0.01 eV: an interstitial H, by 0.08. None of those guests had a lone pair. Any checks and tests that are quoted were made in another program, our DFT code, on like cells. On 33 cases in semiconductors, the two programs' segregation energies differed on average by 0.005 eV (2%) in r²SCAN and 0.004 (2%) in HSE06, and at most by 0.04 of 1.5 eV.", "segregation_energy_on_the_site_nearest_the_fault's_middle_eV": {"r2SCAN": 0.036, "HSE06": 0.029, "PBEsol": 0.035}, "agreement": "The methods agree on the sign. They span 0.007, or 21% of their mean size.", "lowest_site_near_the_fault": {"height_ang": -3.87, "segregation_energy_eV": {"r2SCAN": 0.01, "HSE06": 0.006, "PBEsol": 0.011}}, "sites": [{"height_ang": -0.43, "segregation_energy_eV": {"r2SCAN": 0.036, "HSE06": 0.029, "PBEsol": 0.035}, "r2SCAN": {"without_the_guest": {"stacking": "hexagonal", "neighbours_ang": "3 In at 2.576, 1 In at 2.581"}, "neighbours_ang": "4 In at 2.244", "move_off_the_site_ang": 0.0, "bader_charge_e": -1.2, "gap_on_a_mesh_that_misses_the_band_edges_eV": 1.68}}, {"height_ang": 3.01, "segregation_energy_eV": {"r2SCAN": 0.041, "HSE06": 0.037, "PBEsol": 0.038}, "r2SCAN": {"without_the_guest": {"stacking": "hexagonal", "neighbours_ang": "3 In at 2.574, 1 In at 2.581"}, "neighbours_ang": "3 In at 2.242, 1 In at 2.246", "move_off_the_site_ang": 0.0, "bader_charge_e": -1.2, "gap_on_a_mesh_that_misses_the_band_edges_eV": 1.68}}, {"height_ang": -3.87, "segregation_energy_eV": {"r2SCAN": 0.01, "HSE06": 0.006, "PBEsol": 0.011}, "r2SCAN": {"without_the_guest": {"stacking": "cubic", "neighbours_ang": "4 In at 2.576"}, "neighbours_ang": "4 In at 2.243", "move_off_the_site_ang": 0.01, "bader_charge_e": -1.2, "gap_on_a_mesh_that_misses_the_band_edges_eV": 1.71}}, {"height_ang": -10.74, "segregation_energy_eV": {"r2SCAN": 0.0}, "r2SCAN": {"without_the_guest": {"stacking": "cubic", "neighbours_ang": "4 In at 2.575"}, "neighbours_ang": "4 In at 2.243", "move_off_the_site_ang": 0.0, "bader_charge_e": -1.2, "gap_on_a_mesh_that_misses_the_band_edges_eV": 1.77}}, {"height_ang": 13.31, "role": "the reference", "stands_at_eV": 0.032, "r2SCAN": {"without_the_guest": {"stacking": "cubic", "neighbours_ang": "4 In at 2.575"}, "neighbours_ang": "4 In at 2.243", "move_off_the_site_ang": 0.0, "bader_charge_e": -1.2, "gap_on_a_mesh_that_misses_the_band_edges_eV": 1.76}}], "clean_fault_r2SCAN": {"energy_mJ_per_m2": 17.8, "expansion_along_the_normal_ang": 0.016, "volume_for_each_site_ang3": 26.3}, "perfect_crystal_r2SCAN": {"space_group": "F-43m (216)", "unstrained_cell_to_which_the_indices_refer": {"a_ang": 5.946, "b_ang": 5.946, "c_ang": 5.946, "alpha": 90.0, "beta": 90.0, "gamma": 90.0}, "bulk_modulus_at_fixed_shape_and_sites_GPa": 70, "unstrained_gap_on_its_own_denser_mesh_eV": 0.94}, "structures_r2SCAN": {"about": "The atoms are those nearest the guest, in Å from it, with z along the fault's normal.", "cell_ang": [[12.614, -7.283, 0.0], [0.0, 14.566, 0.0], [0.0, 0.0, 27.482]], "at_a_height_of_-0.43_ang": ["C 0.000 0.000 0.000", "In 0.000 -2.116 0.745", "In 1.833 1.058 0.745", "In -1.833 1.058 0.745", "In 0.000 0.001 -2.246", "P 0.000 -2.389 3.367", "P 2.070 1.196 3.367", "P -2.070 1.196 3.367", "P -2.054 -3.583 0.009", "P 2.076 3.572 0.009", "P 4.131 0.013 0.009", "P 2.055 -3.583 0.009", "P -4.131 0.013 0.009", "P -2.076 3.572 0.009", "P 0.000 -2.369 -3.385", "P -2.052 1.185 -3.386", "P 2.053 1.185 -3.386", "In 0.000 0.001 4.314"], "at_the_reference": ["C 0.000 0.000 0.000", "In 0.001 0.002 -2.242", "In 0.001 2.116 0.741", "In -1.833 -1.059 0.741", "In 1.833 -1.058 0.742", "P -2.075 -1.199 3.354", "P 0.000 2.396 3.354", "P 2.076 -1.199 3.354", "P 0.001 -2.367 -3.375", "P 2.053 1.186 -3.375", "P -2.050 1.186 -3.376", "P -2.077 -3.571 0.012", "P 2.078 -3.571 0.012", "P -4.131 -0.013 0.012", "P -2.054 3.585 0.012", "P 2.055 3.585 0.013", "P 4.132 -0.013 0.013"]}, "run_times": ["r²SCAN relaxation of the perfect crystal, in VASP (2 atoms): 128 s on 16 vCPUs (AMD EPYC).", "r²SCAN relaxation of a fault, with single points of it and of the perfect crystal, in VASP, 2 runs (16 to 28 atoms): 157 to 460 s each on 32 vCPUs (AMD EPYC).", "a search of a guest's sites and forms on the learned potential PET-MAD (192 atoms): 105 s on 16 vCPUs (AMD EPYC).", "r²SCAN runs of the wide cell without a guest, in VASP, 2 runs (192 atoms): 1,168 to 2,124 s each on 32 vCPUs (AMD EPYC).", "r²SCAN relaxation and single point of a guest at one site, in VASP, 5 runs (192 atoms): 2,932 to 5,645 s each on 32 vCPUs (AMD EPYC, Intel Xeon).", "HSE06 single points on r²SCAN's structures, in VASP, 4 runs (192 atoms): 4,798 to 6,622 s each on 32 vCPUs (AMD EPYC).", "PBEsol search for the perfect crystal's volume, in VASP (2 atoms): 20 s on 16 vCPUs (AMD EPYC).", "PBEsol single points on r²SCAN's structures, in VASP, 4 runs (192 atoms): 452 to 606 s each on 32 vCPUs (AMD EPYC, Intel Xeon)."]}